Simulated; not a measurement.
{"property": "energy of a planar fault", "host": "TiC", "host_structure": "rock-salt", "fault": "coherent twin boundary through the anions on (1 1 1)", "series": ["The coherent twin boundary through the anions on (1 1 1) in rock-salt crystals", "Planar faults in rock-salt TiC"], "definition": "The energy is the excess over the perfect crystal, for each unit of the fault's area. The crystal is mirrored across the boundary.", "method": "r²SCAN, with plane waves and PAW, in a periodic cell of 28 atoms with no vacuum, and two boundaries in its 35 Å. The learned potential PET-MAD relaxed 4 shaken starts, and 4 in cells doubled in the plane. r²SCAN relaxed the ideal structure, the potential's lowest and a shake of the best, with the atoms and the cell's third vector free. No atom was added or removed. The plane waves faded out smoothly about a cutoff of 390 eV, with Gaussian smearing of 0.2 eV, and energies are taken to zero width. It was relaxed on 13×13×1 k-points, and its energy is on 26×26×3. The DFT code's search for lower electronic states ran on each final structure, and included magnetic ones. PBEsol, RPBE and LDA repeated it as single points on r²SCAN's structures, at 390, 390 and 390 eV. The structures were scaled by 0.992 for PBEsol, 1.007 for RPBE and 0.985 for LDA, which brings the pure host to that functional's own volume. There is no spin–orbit coupling, and no vibration or temperature. Neighbours are listed out to 2.64 Å, or to 1.22 times the nearest one's distance if that is more.", "known_errors": "Boundaries of this sort haven't been checked against measurements. Cells half as long again moved 14 faults' energies by 1.2 mJ/m² (0.5%) on average, and at most by 9 (2.5%). A search with about three times the starts changed none of 19 boundaries drawn at random. A metal's expansion is an estimate, corrected by the finer mesh's stress and a guessed stiffness, and can differ by 0.05 Å from its relaxed structure's.", "fault_energy_mJ_per_m2": {"r2SCAN": 1702, "PBEsol": 1769, "RPBE": 1557, "LDA": 1860}, "agreement": "The methods agree on the sign. They span 303, or 18% of their mean size.", "at_the_fault_r2SCAN": {"energy_for_each_cell_of_the_plane_meV": 861.3, "area_of_that_cell_ang2": 8.11, "on_the_coarser_mesh_mJ_per_m2": 1728, "expansion_along_the_normal_ang": 0.19, "nearest_inequivalent_atoms": [{"element": "C", "height_ang": -5.08, "neighbours_ang": "3 Ti at 2.146, 3 Ti at 2.176", "bader_charge_e": -1.8}, {"element": "Ti", "height_ang": -3.87, "neighbours_ang": "3 C at 2.146, 3 C at 2.191", "bader_charge_e": 1.79}, {"element": "C", "height_ang": -2.57, "neighbours_ang": "3 Ti at 2.135, 3 Ti at 2.191", "bader_charge_e": -1.81}, {"element": "Ti", "height_ang": -1.37, "neighbours_ang": "3 C at 2.135, 3 C at 2.236", "bader_charge_e": 1.78}, {"element": "C", "height_ang": 0.0, "neighbours_ang": "6 Ti at 2.236", "bader_charge_e": -1.67}]}, "starts_on_the_coarser_mesh_r2SCAN": [{"start": "the ideal structure", "atoms": 28, "energy_mJ_per_m2": 1728, "sideways_move_from_the_ideal_ang": 0.0, "ended": "as the one given"}, {"start": "the potential's lowest", "atoms": 28, "energy_mJ_per_m2": 1728, "sideways_move_from_the_ideal_ang": 0.0}, {"start": "a shake of the best", "atoms": 28, "energy_mJ_per_m2": 1728, "sideways_move_from_the_ideal_ang": 0.0}], "perfect_crystal_r2SCAN": {"space_group": "Fm-3m (225)", "unstrained_cell_to_which_the_indices_refer": {"a_ang": 4.328, "b_ang": 4.328, "c_ang": 4.328, "alpha": 90.0, "beta": 90.0, "gamma": 90.0}, "bulk_modulus_at_fixed_shape_and_sites_GPa": 263, "atoms": [{"element": "C", "neighbours_ang": "6 Ti at 2.164", "bader_charge_e": -1.79}, {"element": "Ti", "neighbours_ang": "6 C at 2.164", "bader_charge_e": 1.79}]}, "structure_r2SCAN": {"space_group": "P6_3/mmc (194)", "cell_ang": [[3.06, 0.0, 0.0], [1.53, 2.65, 0.0], [0.0, 0.0, 35.361]], "atoms_ang": ["Ti 1.530 0.883 -0.171", "C 3.060 1.767 1.080", "Ti 0.000 0.000 2.315", "C 1.530 0.883 3.585", "Ti 3.060 1.767 4.803", "C 0.000 0.000 6.099", "Ti 1.530 0.883 7.298", "C 3.060 1.767 8.669", "Ti 1.530 0.883 10.040", "C 0.000 0.000 11.240", "Ti 3.060 1.767 12.536", "C 1.530 0.883 13.754", "Ti 0.000 0.000 15.024", "C 3.060 1.767 16.258", "Ti 1.530 0.883 17.510", "C 0.000 0.000 18.761", "Ti 3.060 1.767 19.996", "C 1.530 0.883 21.265", "Ti 0.000 0.000 22.483", "C 3.060 1.767 23.780", "Ti 1.530 0.883 24.979", "C 0.000 0.000 26.350", "Ti 1.530 0.883 27.721", "C 3.060 1.767 28.920", "Ti 0.000 0.000 30.217", "C 1.530 0.883 31.434", "Ti 3.060 1.767 32.704", "C 0.000 0.000 33.939"]}, "run_times": ["r²SCAN relaxation of the perfect crystal, in the DFT code (2 atoms): 14 s on 8 vCPUs (AMD EPYC).", "a search of a boundary's structures on the learned potential PET-MAD (28 atoms): 55 s on 16 vCPUs (AMD EPYC).", "r²SCAN relaxation of a fault, with single points of it and of the perfect crystal, in the DFT code (28 atoms): 1,660 s on 16 vCPUs (Intel Xeon).", "PBEsol search for the perfect crystal's volume, in the DFT code (2 atoms): 12 s on 8 vCPUs (AMD EPYC 9755).", "PBEsol single points on r²SCAN's structures, in the DFT code (28 atoms): 308 s on 16 vCPUs (AMD EPYC 9755).", "RPBE search for the perfect crystal's volume, in the DFT code (2 atoms): 7 s on 8 vCPUs (AMD EPYC 9755).", "RPBE single points on r²SCAN's structures, in the DFT code (28 atoms): 286 s on 16 vCPUs (Intel Xeon 6975P-C).", "LDA search for the perfect crystal's volume, in the DFT code (2 atoms): 5 s on 8 vCPUs (AMD EPYC 9755).", "LDA single points on r²SCAN's structures, in the DFT code (28 atoms): 212 s on 16 vCPUs (AMD EPYC)."]}